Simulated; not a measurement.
{"subject": "Segregation of P to the Σ19 (116)[1-10] symmetric tilt boundary of Mo (bcc)", "series": ["Guests at the Σ19 (116)[1-10] symmetric tilt boundary of Mo (bcc), in which the guest changes", "P at the grain boundaries of Mo (bcc), in which the boundary changes", "P at the Σ19 (116)[1-10] symmetric tilt boundary of bcc metals, in which the host changes"], "method": "Plane-wave PAW r²SCAN, at a cutoff of 450 eV, with no spin–orbit coupling, zero-point energy or entropy. The periodic cell has 108 sites and one guest for every 0.61 nm² of the boundary, 8.2 Å from its images. Its size is fixed, and its second boundary, whose atoms are held, is 14.1 Å away. The learned potential PET-MAD proposed forms at the boundary from 78 starts. r²SCAN relaxed 6 of those forms, mostly the likeliest to be lowest. The perfect crystal, in a cell of 128 sites, was searched likewise. The starts had the guest both on sites and in holes, and an atom that it replaces goes to the perfect crystal. A guest beside a vacancy wasn't tried, and a large one may lie lower there. Relaxations ran to 0.015 eV/Å, looser than the program's default, on 6 k-points with a Gaussian smearing of 0.25 eV. Each energy is a single point on 32 k-points, at a smearing of 0.15 eV, with a search for lower electronic states, extrapolated to no smearing. In those the program solves a few k-points and interpolates to the rest, which isn't its default, and the search's trials take a coarser mesh. The other cells' meshes are about as dense. The other methods are such single points on r²SCAN's lowest structures, scaled to their own volume of Mo: PBEsol (300 eV, lengths × 0.9932) and RPBE (300 eV, lengths × 1.008). Neighbours are an element's atoms up to 1.25 times as far as its nearest. A segregation energy is a form's energy less that of the guest's lowest form in the perfect crystal, so a negative one means that the boundary binds it. Whether the guest would dissolve or precipitate isn't tested.", "known_errors": "In our tests on 14 cases in metals, twice the area moved the lowest segregation energy by 0.04 eV on average (6% of the mean size, and at most 0.20 eV), and the change in the work of separation by 0.05 eV on average (5% of the mean size, and at most 0.39 eV). Harder searches on other potentials found a form over 0.05 eV lower, in the bulk or at the boundary, in none of 40 random cases, and on the faces in 1 of 40.", "lab_check": "This sort missed its lab check, of segregation energies in metals. Differences between guests' enthalpies in one metal were off by 0.43 eV, or 139% of their measured size. The median of three of our higher-energy boundaries stood for a polycrystal. Ours is the lowest site's energy at 0 K, while a measurement is made hot, and averages over many sites.", "clean_boundary": {"method": "r²SCAN", "crystal": "bcc", "sigma": 19, "disorientation_deg": 26.53, "energy_J_m2": 2.155, "excess_volume_A": 0.3, "work_of_separation_J_m2": 4.65, "roomiest_hole_radius_A": 2.23, "roomiest_hole_radius_in_the_bulk_A": 1.76, "repeat_in_coincidence_cells": 1, "found_by": "A search of 2,052 trials on interatomic potentials, ranked by the learned PET-MAD, varied the grains' slide, the boundary's number of atoms and its repeat, at the crystal's composition. r²SCAN relaxed the lowest candidates, and this is the lowest of those that ended soundly, or the simplest that ties with it. Another form lies within 3% of its energy."}, "in_the_perfect_crystal": [{"form": "in place of Mo", "r²SCAN": {"site_without_the_guest": {"neighbours": "14 Mo at a mean 2.91 Å", "Voronoi_volume_A3": 15.6}, "guest_to_neighbours_A": {"Mo": [2.72, 2.72, 2.72, 2.72, 2.72, 2.72, 2.72, 2.72, 3.14, 3.14, 3.14, 3.14, 3.14, 3.14]}, "guest_Voronoi_volume_A3": 15.5, "largest_move_of_the_host_A": 0.01, "guest_Bader_charge_e": -1.04}}], "at_the_boundary": [{"form": "in place of Mo, 0.5 Å from the plane (the tightest site)", "such_places_per_nm2": 3.27, "r²SCAN": {"site_without_the_guest": {"neighbours": "11 Mo at a mean 2.75 Å", "Voronoi_volume_A3": 14.7}, "guest_to_neighbours_A": {"Mo": [2.48, 2.49, 2.5, 2.57, 2.57, 2.59, 2.59, 2.76, 2.77]}, "guest_Voronoi_volume_A3": 13.5, "largest_move_of_the_host_A": 0.17, "guest_Bader_charge_e": -1.2, "segregation_energy_eV": -2.52}}, {"form": "interstitial, 0.5 Å from the plane", "such_places_per_nm2": 6.54, "r²SCAN": {"nearest_site_of_the_clean_cell_A": 1.63, "guest_to_neighbours_A": {"Mo": [2.46, 2.47, 2.48, 2.51, 2.52, 2.55, 2.66]}, "guest_Voronoi_volume_A3": 14.9, "largest_move_of_the_host_A": 1.06, "guest_Bader_charge_e": -1.1, "segregation_energy_eV": -2.32}}, {"form": "in place of Mo, 0.9 Å from the plane", "such_places_per_nm2": 3.27, "r²SCAN": {"site_without_the_guest": {"neighbours": "11 Mo at a mean 2.79 Å", "Voronoi_volume_A3": 15.7}, "guest_to_neighbours_A": {"Mo": [2.46, 2.53, 2.56, 2.56, 2.57, 2.59, 2.59, 2.74, 2.78]}, "guest_Voronoi_volume_A3": 13.7, "largest_move_of_the_host_A": 0.31, "guest_Bader_charge_e": -1.19, "segregation_energy_eV": -2.28}}, {"form": "interstitial, 0.5 Å from the plane", "such_places_per_nm2": 3.27, "r²SCAN": {"nearest_site_of_the_clean_cell_A": 2.14, "guest_to_neighbours_A": {"Mo": [2.35, 2.43, 2.46, 2.46, 2.47, 2.48, 2.51]}, "guest_Voronoi_volume_A3": 13.5, "largest_move_of_the_host_A": 0.22, "guest_Bader_charge_e": -1.17, "segregation_energy_eV": -2.15}}, {"form": "interstitial, 0.9 Å from the plane", "such_places_per_nm2": 3.27, "r²SCAN": {"nearest_site_of_the_clean_cell_A": 1.97, "guest_to_neighbours_A": {"Mo": [2.33, 2.39, 2.46, 2.47, 2.49, 2.53, 2.56]}, "guest_Voronoi_volume_A3": 13.7, "largest_move_of_the_host_A": 0.37, "guest_Bader_charge_e": -1.16, "segregation_energy_eV": -2.02}}, {"form": "near a site of Mo, whose atom it has pushed into a hole, 1.9 Å from the plane", "such_places_per_nm2": 3.27, "r²SCAN": {"site_without_the_guest": {"neighbours": "11 Mo at a mean 2.99 Å", "Voronoi_volume_A3": 19.6}, "guest_off_that_site_A": 0.94, "guest_to_neighbours_A": {"Mo": [2.31, 2.36, 2.47, 2.47, 2.56, 2.57, 2.64]}, "guest_Voronoi_volume_A3": 13.8, "largest_move_of_the_host_but_for_the_pushed_atom_A": 0.27, "guest_Bader_charge_e": -1.15, "segregation_energy_eV": -1.68}}], "lowest_form": {"segregation_energy_eV": {"r²SCAN": -2.52, "PBEsol": -2.38, "RPBE": -2.32}, "agreement": "The methods agree on the sign. In r²SCAN, PBEsol and RPBE the boundary binds the guest. They span 0.20 eV, or 8% of the largest."}, "cohesion": {"method": "The cell is parted at the weakest cut that was found for the clean boundary (others may be as weak) by 13 Å of vacuum, with a dipole correction, and relaxed. The change in the work of separation is the guest's energy on the faces less that in its lowest form at the boundary (Rice and Wang's measure), so a positive one strengthens it and a negative one embrittles it. This is ideal brittle parting, with no plasticity, and it matters only as far as the guest gathers there. r²SCAN relaxed 3 of the potential's forms on the faces. Some places that would also draw an added Mo atom out of the perfect crystal aren't counted for an added guest.", "lab_check": "This sort passed its lab check, of the sign of a guest's effect on cohesion in metals. Most of those measurements are loose, and the size of the change is unchecked.", "with_the_guest_in_its_lowest_form_on_or_just_under_either_face": {"form": "added, 0.7 Å beyond the outermost plane of a face", "r²SCAN": {"guest_to_neighbours_A": {"Mo": [2.47, 2.48, 2.48, 2.53, 2.6]}, "largest_move_of_the_host_A": 0.13, "guest_Bader_charge_e": -1.04, "change_in_work_function_eV": 0.42, "segregation_energy_eV": -3.38}, "change_in_work_of_separation_eV_per_guest": {"r²SCAN": -0.86, "PBEsol": -0.62, "RPBE": -0.81}, "at_this_coverage": {"r²SCAN": {"J_m2": -0.23, "percent_of_the_clean_work": -4.8}}, "agreement": "The methods agree on the sign. In r²SCAN, PBEsol and RPBE it lowers the work of separation of the boundary. They span 0.24 eV, or 28% of the largest."}, "with_the_guest_left_where_that_cut_finds_it": {"form": "in place of Mo, 0.2 Å beneath the outermost plane of a face", "r²SCAN": {"site_without_the_guest": {"neighbours": "5 Mo at a mean 2.65 Å"}, "guest_to_neighbours_A": {"Mo": [2.48, 2.5, 2.51, 2.51, 2.66]}, "largest_move_of_the_host_A": 0.07, "guest_Bader_charge_e": -1.04, "change_in_work_function_eV": 0.07, "segregation_energy_eV": -3.1}, "change_in_work_of_separation_eV_per_guest": {"r²SCAN": -0.58, "PBEsol": -0.38, "RPBE": -0.53}, "at_this_coverage": {"r²SCAN": {"J_m2": -0.15, "percent_of_the_clean_work": -3.3}}, "agreement": "The methods agree on the sign. In r²SCAN, PBEsol and RPBE it lowers the work of this parting, which isn't the easiest. They span 0.20 eV, or 34% of the largest."}}, "structure": {"about": "The lowest form at the boundary, relaxed in r²SCAN, in Å, from the guest outwards. The boundary is normal to z.", "cell": [[4.456, 6.867, 0.0], [-4.456, 6.867, 0.0], [0.0, 0.0, 28.196]], "atoms": "P 0.00 0.00 0.00; Mo 0.00 -1.90 1.58; Mo 0.00 2.47 0.34; Mo 0.00 -1.97 -1.55; Mo -2.17 0.29 -1.34; Mo 2.17 0.30 -1.34; Mo 2.21 0.28 1.31; Mo -2.21 0.28 1.31; Mo 0.00 0.68 2.68; Mo 0.00 0.65 -2.69; Mo -2.26 -2.21 -0.02; Mo 2.26 -2.21 -0.02; Mo 2.24 2.82 2.05; Mo -2.24 2.82 2.05; Mo -2.24 2.81 -2.09; Mo 2.24 2.81 -2.09; Mo 2.23 -1.54 3.18; Mo -2.23 -1.54 3.18; Mo -2.23 -1.59 -3.16; Mo 2.23 -1.59 -3.16; Mo 0.00 -4.32 0.41; Mo 0.00 3.13 -3.66; Mo 0.00 3.17 3.65; Mo 0.00 -1.21 -4.69; Mo 0.00 -1.17 4.71; Mo -2.22 0.99 -4.24; Mo 2.22 0.99 -4.24; Mo -2.22 1.03 4.23; Mo 2.22 1.03 4.23; Mo 0.00 4.84 -1.61; Mo 0.00 4.92 1.64; Mo 0.00 -3.69 3.65; Mo 0.00 -3.73 -3.64; Mo 0.00 1.31 -5.73; Mo 0.00 1.37 5.72; Mo -2.23 -3.34 5.19; Mo 2.23 -3.34 5.19; Mo -2.22 -3.38 -5.22; Mo 2.23 -3.38 -5.22; Mo 2.23 -0.79 6.25; Mo -2.23 -0.79 6.25; Mo 2.23 -0.86 -6.25; Mo -2.23 -0.86 -6.25; Mo 0.00 -6.18 2.75; Mo 0.00 -6.21 -2.75; Mo 0.00 6.82 -0.05; Mo 0.00 5.66 -4.70; Mo 0.00 -2.97 6.74; Mo 0.00 -3.04 -6.74; Mo 0.00 5.71 4.71; Mo 0.00 3.83 -6.74; Mo 0.00 3.90 6.74; Mo 0.00 -0.43 7.79; Mo 0.00 -0.50 -7.78; Mo -2.23 1.67 -7.29; Mo 2.23 1.67 -7.29; Mo 2.23 1.75 7.30; Mo -2.23 1.75 7.30; Mo 0.00 -5.49 5.75; Mo 0.00 -5.55 -5.75; Mo -2.23 -2.60 8.28; Mo 2.23 -2.60 8.28; Mo 2.23 -2.68 -8.29; Mo -2.23 -2.68 -8.29; Mo 0.00 2.10 8.81; Mo 0.00 2.03 -8.84; Mo -2.23 -0.14 -9.33; Mo 2.23 -0.14 -9.33; Mo -2.23 -0.06 9.35; Mo 2.23 -0.06 9.35; Mo 0.00 -4.77 8.82; Mo 0.00 -2.26 9.78; Mo 0.00 6.37 -7.79; Mo 0.00 -4.84 -8.84; Mo 0.00 -2.33 -9.81; Mo 0.00 6.44 7.79; Mo 0.00 4.54 -9.81; Mo 0.00 4.61 9.78; Mo 0.00 0.33 10.88; Mo 0.00 0.22 -10.88; Mo -2.23 2.38 -10.39; Mo 2.23 2.38 -10.39; Mo -2.23 2.47 10.40; Mo 2.23 2.47 10.40; Mo -2.23 -1.91 11.28; Mo 2.23 -1.91 11.28; Mo -2.23 -1.99 -11.30; Mo 2.23 -1.99 -11.30; Mo 0.00 2.73 -11.98; Mo 0.00 2.80 11.96; Mo 0.00 -4.06 11.96; Mo 2.23 0.62 -12.42; Mo -2.23 0.62 -12.42; Mo 0.00 -4.14 -11.98; Mo 0.00 -6.54 10.88; Mo 2.23 0.76 12.50; Mo -2.23 0.76 12.50; Mo 0.00 -6.65 -10.88; Mo 0.00 -1.55 12.67; Mo 0.00 -1.64 -12.76; Mo 0.00 5.32 12.67; Mo 0.00 5.23 -12.76; Mo 0.00 0.89 14.07; Mo 2.23 3.02 -13.60; Mo -2.23 3.02 -13.60; Mo 2.23 -1.28 14.05; Mo -2.23 -1.28 14.05; Mo 0.00 -5.97 14.07"}, "run_times": ["relaxations with the learned potential PET-MAD, which propose the guest's sites, 3 runs (108 to 128 atoms): 111 to 222 s each on 16 vCPUs (AMD EPYC, Intel Xeon).", "r²SCAN relaxation, 18 runs (108 to 129 atoms): 177 to 1,379 s each on 8 vCPUs (AMD EPYC, AMD EPYC 9755, Intel Xeon).", "r²SCAN single point, with a search for lower electronic states, in the DFT code, 10 runs (108 to 128 atoms): 340 to 1,630 s each on 16 vCPUs (AMD EPYC, Intel Xeon).", "r²SCAN single point, with a search for lower electronic states, in the DFT code, 2 runs (108 to 128 atoms): 34 to 53 s each on one H200.", "PBEsol stresses of the perfect crystal, for its lattice, in the DFT code (1 atoms): 5 s on 16 vCPUs (AMD EPYC).", "PBEsol single point, with a search for lower electronic states, in the DFT code (128 atoms): 23 s on one H200.", "PBEsol single point, with a search for lower electronic states, in the DFT code (128 atoms): 144 s on 16 vCPUs (AMD EPYC).", "RPBE stresses of the perfect crystal, for its lattice, in the DFT code (1 atoms): 4 s on 16 vCPUs (AMD EPYC).", "RPBE single point, with a search for lower electronic states, in the DFT code (128 atoms): 16 s on one H200.", "RPBE single point, with a search for lower electronic states, in the DFT code (128 atoms): 100 s on 16 vCPUs (AMD EPYC).", "PBEsol single point, with a search for lower electronic states, in the DFT code, 5 runs (108 to 109 atoms): 562 to 820 s each on 8 vCPUs (AMD EPYC, Intel Xeon).", "RPBE single point, with a search for lower electronic states, in the DFT code, 5 runs (108 to 109 atoms): 598 to 1,206 s each on 8 vCPUs (AMD EPYC, Intel Xeon)."]}